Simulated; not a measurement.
{"formula": "RaCrAsO", "space_group": "P4/nmm", "property": "magnetic ground state among collinear orders", "method": {"name": "r²SCAN+rVV10", "program": "dft", "known_error": "On metals of V to Ni other than oxides and halides in our tests, it told rightly whether a magnet has a net moment or is an antiferromagnet in 82 of 96, made strong magnets' net moments 14% too large on average, and gave moments to 13 of 22 that have no magnetic order."}, "notes": ["The moments are spins alone, and a site's is that within a sphere whose radius is about 0.4 of its atom's shortest bond.", "The values with spin–orbit coupling rest on a further run, with no atom moved and the spins started along c. All the others leave it out.", "Moments that are too large can reverse the polarisation's sign, as they do in iron.", "Nearly all the compounds of Ra from which the hull is built are copies of like elements' compounds, so a missing competing phase is likelier than usual.", "In our tests, without rVV10, r²SCAN made most magnetic metals' net moments too large, a few by over half. A weak moment can be several times too large, and even a large one may not be real."], "caution": "Some of these results are doubtful; see the notes after them.", "structure": {"origin_choice": 2, "cell": {"a": 4.399, "c": 10.034}, "sites": [["Ra", "2c", 0.25, 0.25, 0.3671], ["Cr", "2a", 0.75, 0.25, 0], ["As", "2c", 0.25, 0.25, 0.8798], ["O", "2b", 0.75, 0.25, 0.5]], "relaxed_in": "r²SCAN+rVV10", "starting_structure": "a guess, made by putting other elements into another crystal's structure, with its cell estimated from like compounds, by learned potentials and a fit to DFT's volumes"}, "values": {"magnetic_order": "ferromagnetic", "kind_of_order_is_decided_in_this_method": false, "net_moment_μB_per_formula_unit": 3.55, "magnetisation_T": 0.43, "site_moments_μB": {"Cr": 3.26, "As": -0.26, "O": 0.26}, "spin_polarisation_at_fermi_level_percent": -14, "with_spin_orbit": {"sizes_of_spin_moments_μB": {"Cr": 3.25, "As": 0.26, "O": 0.25}, "net_spin_moment_μB_per_formula_unit": 3.54}, "without_it_on_the_same_k_points": {"sizes_of_spin_moments_μB": {"Cr": 3.25, "As": 0.26, "O": 0.27}, "net_spin_moment_μB_per_formula_unit": 3.57}, "list_of_orders": [{"order": "parallel spins", "energy_meV_per_magnetic_atom": 0}, {"order": "spins opposed in none of the Cr–Cr pairs at 3.11 Å and half at 10.03 Å", "energy_meV_per_magnetic_atom": 1.9}, {"order": "spins opposed in none of the Cr–Cr pairs at 3.11 Å and all at 10.03 Å", "energy_meV_per_magnetic_atom": 17.1}, {"order": "spins opposed in all of the Cr–Cr pairs at 3.11 Å and none at 10.03 Å", "energy_meV_per_magnetic_atom": 209}]}, "ground_state": {"method": "r²SCAN+rVV10", "program": "dft", "energy_above_hull_meV_per_atom": 393}, "notes_on_the_results": {"notes": ["By their coarse meshes of k-points, the list's energies can be several meV off.", "The polarisation is averaged over about 0.1 eV, and is negative since it favours the minority spin.", "The crystal's relaxation moved far from the starting structure.", "The magnetic order is undecided, since the lowest states are too close to rank with confidence. One of them has opposed spins and no net moment, and the values are for another.", "This is the lowest state found from 14 collinear starts. The list's distances and energies, per Cr, are from rougher runs with fewer k-points, on the structure relaxed from parallel spins. With the two compared states relaxed and with the full k-points, the best other state lies 1.3 meV per Cr higher. The best other state turns over less often than the simplest orders do, as with two layers up and two down, or unevenly, as with one spin in four. Against parallel spins, the lowest of the simplest lies at +13.6 meV per Cr with the full k-points. The list leaves out further states, from +223 up.", "It isn't a half-metal: the minority spin has a gap of 0.42 eV, but the Fermi level lies 0.22 eV below it."]}}